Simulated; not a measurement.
{"material": "P4₁2₁2 TeO₂(100) on Pbcn BiVO₄(010)", "family": "junctions of semiconductors and insulators", "design": {"substrate": "BiVO4 Pbcn", "film": "TeO2", "fit": 1}, "method": "One abrupt interface between two stoichiometric slabs in vacuum, at 0 K, with the film strained to the substrate. Indices are on the axes of each space group's standard setting. Each crystal was relaxed beforehand in r²SCAN+rVV10 in VASP. The learned potential PET-MAD ranked its faces and endings, and with D3 chose the arrangement, and but for magnetic metals and some other magnets set the film's thinning and inner displacements and each slab's far face, which DFT holds as they are. r²SCAN+rVV10 in our DFT code (PAW, 480 eV, dipole correction) relaxed up to 6 Å on each side of the interface, and the same atoms of each slab alone, for up to three pairs of endings. The values are those of the pair with the highest work of separation less the cost of its two cuts, which is the potential's less what the bare slabs gain in DFT. Band edges are those of the unstrained bulk crystals in HSE06, plus any spin–orbit shift from r²SCAN in VASP, lined up by the atoms' potentials in each slab's middle, and followed to the interface along any field there.", "check_against_measurements": {"summary": "The valence offsets were compared with published measurements on 103 pairs, whatever face was measured, and the conduction offsets on 40, many of them derived from measured gaps. They were 0.91 and 0.93 eV off (root mean square). Half of the valence offsets were within 0.38 eV, but 19 missed by over 1 eV, and the worst by 3.9 eV. Sorted afterwards, those with a face that is said to be made neutral by a partly filled plane, or with a warning of a field, did no better than predicting no change, and those with a gap of over 6 eV were about 1.2 eV off. The work and the dipole are unchecked. About a fifth of the library was added after this comparison: most of its magnets, ordered alloys and semimetals, every crystal of over 24 atoms, and those with Pr, Nd or a noble gas.", "properties": {"valence offset": {"bar": "missed, with a mean error in a change of 0.92 eV, against a bar of 0.35 and 1.76 for predicting no change", "least_change_taken_as_resolved": "0.95 eV"}, "conduction offset": {"bar": "missed, with a mean error in a change of 0.70 eV, against a bar of 0.35 and 1.42 for predicting no change", "least_change_taken_as_resolved": "0.95 eV"}}}, "warnings": ["Nothing tests how far the two crystals would react in time, or whether this interface could be grown. Other faces, endings or oxygen contents can give very different values."], "caution": "Some of these results are doubtful; see the notes after them.", "substrate": {"formula": "BiVO4", "space_group": "Pbcn", "lattice_lengths_A": [5.014, 11.925, 5.257], "face": "(010)", "cells_in_the_ending": 1, "outer_planes_before_relaxing": "O₂, BiV at 1.0 Å, O₂ at 1.9 Å, O₂ at 2.7 Å", "on_the_relaxed_bare_face": "each element's outermost atom lies at a depth of 0.0 Å for O, 1.0 Å for V and 1.0 Å for Bi", "hse06_gap_eV": 3.55, "r2scan_rvv10_gap_without_spin_orbit_coupling_eV": 2.7, "spin_orbit_coupling_included": true, "bare_ionisation_energy_eV": 8.14, "bare_electron_affinity_eV": 4.59}, "film": {"formula": "TeO2", "space_group": "P4_12_12", "lattice_lengths_A": [4.776, 4.776, 7.6], "face": "(100)", "cells_in_the_ending": 1, "outer_planes_before_relaxing": "Te, O at 0.5 Å, O₂ at 1.1 Å, O at 1.6 Å (the cut goes through a plane of Te₂, and leaves it partly filled, with Te)", "on_the_relaxed_bare_face": "each element's outermost atom lies at a depth of 0.0 Å for Te and 0.2 Å for O", "note": "The lattice lengths are the unstrained crystal's, and the bare levels the strained film's.", "hse06_gap_eV": 4.13, "r2scan_rvv10_gap_without_spin_orbit_coupling_eV": 3.46, "spin_orbit_coupling_included": true, "bare_ionisation_energy_eV": 6.69, "bare_electron_affinity_eV": 2.56}, "fit": "2 cells of TeO₂(100) on 3 of BiVO₄(010), with [010] along [100], in 79.1 Å² and 240 atoms; the film is strained by +5.0% and +3.8% in the plane and −5.9% along its normal", "values": {"valence_offset_eV": 0.91, "conduction_offset_eV": 1.48, "work_of_separation_J_per_m2": 0.35, "shortest_distance_across_A": 2.37, "interface_dipole_eV": -0.55, "alignment": "staggered (type II), with the lower conduction edge in BiVO₄ and the higher valence edge in TeO₂"}, "standard_errors": {}, "definitions": {"valence_offset_eV": "The film's valence edge less the substrate's.", "conduction_offset_eV": "The film's conduction edge less the substrate's.", "work_of_separation_J_per_m2": "The energy to part the interface into two relaxed slabs, with the film still strained.", "shortest_distance_across_A": "The shortest distance between an atom of the substrate and one of the film.", "interface_dipole_eV": "How far joining raises the film's levels against the substrate's, from where a common vacuum level puts them."}, "search": ["the learned potential PET-MAD, with D3's dispersion, relaxed 32 placings, and has a work of separation of 0.40 J/m² for this one", "BiVO₄ ends, before relaxing and in one cell of its face, in O₂, BiV at 1.0 Å, O₂ at 1.9 Å, O₂ at 2.7 Å", "TeO₂ ends, before relaxing and in one cell of its face, in Te, O at 0.5 Å, O₂ at 1.1 Å, O at 1.6 Å (the cut goes through a plane of Te₂, and leaves it partly filled, with Te)", "TeO₂ is chiral, and the search may have laid it in either hand"], "other_endings": [], "bonding": "shortest distance across 2.37 Å (O–Bi, the film's atom first); contacts within 1.17 times their covalent radii and 0.7 Å of both atoms' shortest: O–Bi 1.3 per nm² at 2.37 Å", "structure": {"cell_A": [[5.014, 0.0, 0.0], [0.0, 15.77, 0.0], [0.0, 0.0, 56.0]], "symbols": "O O Bi V O O O O V Bi O O O O Bi V O O O O V Bi O O O O Bi V O O O O V Bi O O O O Bi V O O O O V Bi O O O O Bi V O O O O V Bi O O O O Bi V O O O O V Bi O O O O Bi V O O O O V Bi O O O O Bi V O O O O V Bi O O O O Bi V O O O O V Bi O O O O Bi V O O O O V Bi O O O O Bi V O O O O V Bi O O O O Bi V O O O O V Bi O O Te O O O O Te Te O O O O Te Te O O O O Te Te O O O O Te Te O O O O Te Te O O O O Te Te O O O O Te Te O O O O Te Te O O O O Te Te O O O O Te Te O O O O Te Te O O O O Te Te O O O O Te Te O O O O Te Te O O O O Te Te O O O O Te", "substrate_atoms": 144, "positions_from_the_learned_potential_A": [[3.27, 0.2, 6.99], [1.74, 2.43, 7.0], [0.0, 3.94, 7.96], [2.51, 1.31, 7.95], [3.79, 2.21, 8.86], [1.23, 0.42, 8.86], [1.2, 3.08, 9.71], [3.82, 4.8, 9.71], [2.51, 3.94, 10.55], [5.01, 1.32, 10.66], [1.79, 5.05, 11.58], [3.22, 2.84, 11.58], [0.74, 2.41, 12.94], [4.28, 0.21, 12.94], [2.51, 3.94, 13.83], [0.0, 1.31, 13.98], [1.28, 0.44, 14.84], [3.74, 2.19, 14.84], [3.74, 4.82, 15.65], [1.28, 3.07, 15.65], [0.0, 3.94, 16.5], [2.51, 1.31, 16.66], [4.28, 2.84, 17.55], [0.74, 5.04, 17.55], [3.24, 0.21, 18.9], [1.77, 2.41, 18.9], [0.0, 3.94, 19.79], [2.51, 1.31, 19.95], [3.79, 2.19, 20.8], [1.23, 0.44, 20.8], [1.23, 3.07, 21.61], [3.79, 4.82, 21.61], [2.51, 3.94, 22.47], [0.0, 1.31, 22.62], [1.77, 5.04, 23.51], [3.24, 2.84, 23.51], [0.7, 2.38, 24.89], [4.29, 0.16, 24.86], [2.52, 4.0, 25.77], [5.0, 1.27, 25.9], [1.32, 0.44, 26.75], [3.7, 2.16, 26.72], [3.77, 4.77, 27.54], [1.3, 3.1, 27.64], [4.99, 3.96, 28.49], [2.52, 1.37, 28.45], [4.26, 2.82, 29.44], [0.66, 5.19, 29.46], [3.27, 5.45, 6.99], [1.74, 7.69, 7.0], [0.0, 9.2, 7.96], [2.51, 6.57, 7.95], [3.79, 7.46, 8.86], [1.23, 5.67, 8.86], [1.2, 8.34, 9.71], [3.82, 10.06, 9.71], [2.51, 9.2, 10.55], [5.01, 6.57, 10.66], [1.79, 10.3, 11.58], [3.22, 8.1, 11.58], [0.74, 7.67, 12.94], [4.28, 5.47, 12.94], [2.51, 9.2, 13.83], [0.0, 6.57, 13.98], [1.28, 5.69, 14.84], [3.74, 7.45, 14.84], [3.74, 10.08, 15.65], [1.28, 8.32, 15.65], [0.0, 9.2, 16.5], [2.51, 6.57, 16.66], [4.28, 8.1, 17.55], [0.74, 10.3, 17.55], [3.24, 5.47, 18.9], [1.77, 7.67, 18.9], [0.0, 9.2, 19.79], [2.51, 6.57, 19.95], [3.79, 7.45, 20.8], [1.23, 5.69, 20.8], [1.23, 8.32, 21.61], [3.79, 10.08, 21.61], [2.51, 9.2, 22.47], [0.0, 6.57, 22.62], [1.77, 10.3, 23.51], [3.24, 8.1, 23.51], [0.73, 7.69, 24.88], [4.26, 5.48, 24.87], [2.54, 9.2, 25.72], [5.0, 6.59, 25.9], [1.29, 5.74, 26.75], [3.73, 7.46, 26.74], [3.8, 10.18, 27.53], [1.29, 8.35, 27.68], [0.02, 9.32, 28.48], [2.4, 6.65, 28.58], [4.09, 8.29, 29.43], [0.73, 10.45, 29.45], [3.27, 10.71, 6.99], [1.74, 12.94, 7.0], [0.0, 14.45, 7.96], [2.51, 11.82, 7.95], [3.79, 12.72, 8.86], [1.23, 10.93, 8.86], [1.2, 13.59, 9.71], [3.82, 15.31, 9.71], [2.51, 14.46, 10.55], [5.01, 11.83, 10.66], [1.79, 15.56, 11.58], [3.22, 13.35, 11.58], [0.74, 12.93, 12.94], [4.28, 10.73, 12.94], [2.51, 14.46, 13.83], [0.0, 11.83, 13.98], [1.28, 10.95, 14.84], [3.74, 12.7, 14.84], [3.74, 15.33, 15.65], [1.28, 13.58, 15.65], [0.0, 14.46, 16.5], [2.51, 11.83, 16.66], [4.28, 13.36, 17.55], [0.74, 15.56, 17.55], [3.24, 10.73, 18.9], [1.77, 12.93, 18.9], [0.0, 14.46, 19.79], [2.51, 11.83, 19.95], [3.79, 12.7, 20.8], [1.23, 10.95, 20.8], [1.23, 13.58, 21.61], [3.79, 15.33, 21.61], [2.51, 14.46, 22.47], [0.0, 11.83, 22.62], [1.77, 15.56, 23.51], [3.24, 13.36, 23.51], [0.75, 12.9, 24.89], [4.28, 10.73, 24.89], [2.54, 14.43, 25.75], [0.02, 11.81, 25.94], [1.34, 10.94, 26.76], [3.78, 12.74, 26.79], [3.8, 15.38, 27.56], [1.3, 13.49, 27.6], [0.02, 14.41, 28.41], [2.56, 11.79, 28.58], [4.22, 13.43, 29.46], [0.88, 15.49, 29.42], [4.65, 11.68, 49.01], [3.18, 4.92, 48.78], [1.52, 7.17, 48.29], [4.09, 10.1, 48.19], [0.78, 4.31, 47.55], [2.03, 5.85, 47.17], [2.39, 9.53, 46.9], [3.45, 8.11, 46.26], [0.37, 6.23, 45.89], [2.88, 10.97, 45.76], [0.95, 9.11, 45.43], [4.92, 7.67, 44.78], [4.54, 11.6, 44.59], [3.46, 5.15, 43.99], [1.63, 7.18, 43.64], [4.13, 10.17, 43.4], [0.99, 4.25, 43.11], [2.03, 5.71, 42.5], [2.4, 9.65, 42.29], [3.43, 8.19, 41.68], [0.31, 6.23, 41.39], [2.81, 11.12, 41.16], [0.92, 9.17, 40.86], [4.91, 7.69, 40.25], [4.54, 11.63, 40.05], [3.5, 5.22, 39.44], [1.63, 7.18, 39.14], [4.13, 10.17, 38.91], [0.99, 4.25, 38.62], [2.03, 5.71, 38.0], [2.4, 9.65, 37.8], [3.43, 8.19, 37.19], [0.31, 6.23, 36.89], [2.81, 11.12, 36.67], [0.94, 9.14, 36.31], [0.0, 7.64, 35.65], [4.37, 11.63, 35.3], [3.65, 5.23, 34.99], [1.67, 7.04, 34.65], [3.75, 10.28, 34.08], [1.23, 4.15, 34.45], [2.15, 5.52, 33.5], [2.84, 9.61, 32.44], [4.38, 8.42, 32.3], [0.33, 5.75, 32.62], [3.17, 10.92, 31.23], [1.53, 7.51, 30.72], [4.84, 6.85, 31.15], [4.65, 3.8, 49.01], [3.18, 12.8, 48.78], [1.52, 15.05, 48.29], [4.09, 2.21, 48.19], [0.78, 12.19, 47.55], [2.03, 13.73, 47.17], [2.39, 1.65, 46.9], [3.45, 0.23, 46.26], [0.37, 14.11, 45.89], [2.88, 3.08, 45.76], [0.95, 1.22, 45.43], [4.92, 15.55, 44.78], [4.54, 3.72, 44.59], [3.46, 13.04, 43.99], [1.63, 15.06, 43.64], [4.13, 2.28, 43.4], [0.99, 12.14, 43.11], [2.03, 13.59, 42.5], [2.4, 1.76, 42.29], [3.43, 0.3, 41.68], [0.31, 14.12, 41.39], [2.81, 3.23, 41.16], [0.92, 1.28, 40.86], [4.91, 15.58, 40.25], [4.54, 3.75, 40.05], [3.5, 13.1, 39.44], [1.63, 15.06, 39.14], [4.13, 2.28, 38.91], [0.99, 12.14, 38.62], [2.03, 13.59, 38.0], [2.4, 1.76, 37.8], [3.43, 0.3, 37.19], [0.31, 14.12, 36.89], [2.81, 3.23, 36.67], [0.96, 1.2, 36.36], [4.88, 15.56, 35.73], [4.63, 3.77, 35.69], [3.32, 13.09, 34.82], [1.53, 15.0, 34.56], [4.16, 2.38, 34.49], [0.8, 12.2, 33.8], [1.86, 13.66, 33.28], [2.36, 2.05, 33.43], [3.53, 0.55, 32.89], [0.27, 14.38, 32.15], [2.78, 3.47, 32.35], [1.15, 1.36, 31.74], [4.72, 0.24, 31.36]], "relaxed_positions_A": [[3.27, 0.2, 6.99], [1.74, 2.43, 7.0], [0.0, 3.94, 7.96], [2.51, 1.31, 7.95], [3.79, 2.21, 8.86], [1.23, 0.42, 8.86], [1.2, 3.08, 9.71], [3.82, 4.8, 9.71], [2.51, 3.94, 10.55], [5.01, 1.32, 10.66], [1.79, 5.05, 11.58], [3.22, 2.84, 11.58], [0.74, 2.41, 12.94], [4.28, 0.21, 12.94], [2.51, 3.94, 13.83], [0.0, 1.31, 13.98], [1.28, 0.44, 14.84], [3.74, 2.19, 14.84], [3.74, 4.82, 15.65], [1.28, 3.07, 15.65], [0.0, 3.94, 16.5], [2.51, 1.31, 16.66], [4.28, 2.84, 17.55], [0.74, 5.04, 17.55], [3.24, 0.21, 18.9], [1.77, 2.41, 18.9], [0.0, 3.94, 19.79], [2.51, 1.31, 19.95], [3.79, 2.19, 20.8], [1.23, 0.44, 20.8], [1.23, 3.07, 21.61], [3.79, 4.82, 21.61], [2.51, 3.94, 22.47], [0.0, 1.31, 22.62], [1.77, 5.04, 23.51], [3.24, 2.84, 23.51], [0.69, 2.37, 24.87], [4.3, 0.15, 24.83], [2.52, 4.0, 25.79], [4.99, 1.26, 25.88], [1.31, 0.44, 26.73], [3.68, 2.13, 26.7], [3.78, 4.75, 27.52], [1.31, 3.1, 27.62], [5.0, 3.95, 28.49], [2.5, 1.34, 28.44], [4.27, 2.78, 29.41], [0.64, 5.18, 29.46], [3.27, 5.45, 6.99], [1.74, 7.69, 7.0], [0.0, 9.2, 7.96], [2.51, 6.57, 7.95], [3.79, 7.46, 8.86], [1.23, 5.67, 8.86], [1.2, 8.34, 9.71], [3.82, 10.06, 9.71], [2.51, 9.2, 10.55], [5.01, 6.57, 10.66], [1.79, 10.3, 11.58], [3.22, 8.1, 11.58], [0.74, 7.67, 12.94], [4.28, 5.47, 12.94], [2.51, 9.2, 13.83], [0.0, 6.57, 13.98], [1.28, 5.69, 14.84], [3.74, 7.45, 14.84], [3.74, 10.08, 15.65], [1.28, 8.32, 15.65], [0.0, 9.2, 16.5], [2.51, 6.57, 16.66], [4.28, 8.1, 17.55], [0.74, 10.3, 17.55], [3.24, 5.47, 18.9], [1.77, 7.67, 18.9], [0.0, 9.2, 19.79], [2.51, 6.57, 19.95], [3.79, 7.45, 20.8], [1.23, 5.69, 20.8], [1.23, 8.32, 21.61], [3.79, 10.08, 21.61], [2.51, 9.2, 22.47], [0.0, 6.57, 22.62], [1.77, 10.3, 23.51], [3.24, 8.1, 23.51], [0.72, 7.69, 24.88], [4.27, 5.49, 24.86], [2.53, 9.18, 25.75], [5.0, 6.59, 25.91], [1.3, 5.75, 26.75], [3.73, 7.46, 26.75], [3.78, 10.18, 27.52], [1.29, 8.34, 27.69], [0.0, 9.33, 28.48], [2.36, 6.66, 28.63], [4.05, 8.32, 29.42], [0.7, 10.47, 29.44], [3.27, 10.71, 6.99], [1.74, 12.94, 7.0], [0.0, 14.45, 7.96], [2.51, 11.82, 7.95], [3.79, 12.72, 8.86], [1.23, 10.93, 8.86], [1.2, 13.59, 9.71], [3.82, 15.31, 9.71], [2.51, 14.46, 10.55], [5.01, 11.83, 10.66], [1.79, 15.56, 11.58], [3.22, 13.35, 11.58], [0.74, 12.93, 12.94], [4.28, 10.73, 12.94], [2.51, 14.46, 13.83], [0.0, 11.83, 13.98], [1.28, 10.95, 14.84], [3.74, 12.7, 14.84], [3.74, 15.33, 15.65], [1.28, 13.58, 15.65], [0.0, 14.46, 16.5], [2.51, 11.83, 16.66], [4.28, 13.36, 17.55], [0.74, 15.56, 17.55], [3.24, 10.73, 18.9], [1.77, 12.93, 18.9], [0.0, 14.46, 19.79], [2.51, 11.83, 19.95], [3.79, 12.7, 20.8], [1.23, 10.95, 20.8], [1.23, 13.58, 21.61], [3.79, 15.33, 21.61], [2.51, 14.46, 22.47], [0.0, 11.83, 22.62], [1.77, 15.56, 23.51], [3.24, 13.36, 23.51], [0.75, 12.88, 24.87], [4.28, 10.72, 24.88], [2.53, 14.41, 25.76], [0.01, 11.8, 25.93], [1.31, 10.91, 26.77], [3.76, 12.72, 26.77], [3.79, 15.36, 27.53], [1.29, 13.47, 27.56], [0.01, 14.38, 28.39], [2.55, 11.79, 28.6], [4.21, 13.39, 29.43], [0.88, 15.45, 29.37], [4.68, 11.71, 49.01], [3.21, 4.95, 48.77], [1.55, 7.2, 48.29], [4.11, 10.13, 48.19], [0.8, 4.34, 47.55], [2.06, 5.88, 47.16], [2.42, 9.56, 46.9], [3.48, 8.15, 46.26], [0.4, 6.26, 45.89], [2.9, 11.0, 45.75], [0.98, 9.14, 45.43], [4.95, 7.7, 44.77], [4.56, 11.63, 44.58], [3.49, 5.18, 43.99], [1.65, 7.21, 43.63], [4.15, 10.2, 43.4], [1.02, 4.28, 43.11], [2.06, 5.74, 42.5], [2.43, 9.68, 42.29], [3.46, 8.22, 41.68], [0.33, 6.26, 41.39], [2.83, 11.15, 41.16], [0.95, 9.2, 40.86], [4.94, 7.72, 40.24], [4.56, 11.66, 40.05], [3.53, 5.25, 39.44], [1.65, 7.21, 39.14], [4.15, 10.2, 38.91], [1.02, 4.28, 38.61], [2.06, 5.74, 38.0], [2.43, 9.68, 37.8], [3.46, 8.22, 37.18], [0.33, 6.26, 36.89], [2.83, 11.15, 36.66], [0.97, 9.17, 36.28], [0.0, 7.68, 35.67], [4.41, 11.67, 35.34], [3.66, 5.24, 35.0], [1.71, 7.09, 34.67], [3.81, 10.34, 34.08], [1.25, 4.19, 34.45], [2.18, 5.58, 33.57], [2.86, 9.68, 32.49], [4.39, 8.48, 32.3], [0.35, 5.85, 32.64], [3.17, 10.95, 31.24], [1.49, 7.53, 30.66], [4.82, 6.89, 31.19], [4.68, 3.83, 49.01], [3.21, 12.83, 48.77], [1.55, 15.08, 48.29], [4.11, 2.24, 48.19], [0.8, 12.22, 47.55], [2.06, 13.76, 47.16], [2.42, 1.68, 46.9], [3.48, 0.26, 46.26], [0.4, 14.14, 45.89], [2.9, 3.11, 45.75], [0.98, 1.25, 45.43], [4.95, 15.58, 44.77], [4.56, 3.75, 44.58], [3.49, 13.07, 43.99], [1.65, 15.09, 43.63], [4.15, 2.32, 43.4], [1.02, 12.17, 43.11], [2.06, 13.62, 42.5], [2.43, 1.8, 42.29], [3.46, 0.33, 41.68], [0.33, 14.15, 41.39], [2.83, 3.26, 41.16], [0.95, 1.31, 40.86], [4.94, 15.61, 40.24], [4.56, 3.78, 40.05], [3.53, 13.13, 39.44], [1.65, 15.09, 39.14], [4.15, 2.32, 38.91], [1.02, 12.17, 38.61], [2.06, 13.62, 38.0], [2.43, 1.8, 37.8], [3.46, 0.33, 37.18], [0.33, 14.15, 36.89], [2.83, 3.26, 36.66], [0.98, 1.24, 36.35], [4.9, 15.59, 35.74], [4.64, 3.79, 35.71], [3.37, 13.12, 34.84], [1.56, 15.03, 34.56], [4.17, 2.43, 34.49], [0.85, 12.21, 33.84], [1.9, 13.67, 33.32], [2.39, 2.08, 33.43], [3.57, 0.57, 32.92], [0.3, 14.37, 32.17], [2.81, 3.46, 32.32], [1.18, 1.32, 31.73], [4.73, 0.22, 31.41]], "largest_force_eV_per_A": 0.184}, "notes_on_the_results": {"known_limit": "Pbcn BiVO₄'s gap here, which adds spin–orbit shifts from r²SCAN in VASP to HSE06's edges at a set of k-points, is probably wider than HSE06's own. ", "warnings": ["TeO₂'s bare levels, and so the dipole, are those of its partly filled plane, and may be far from a real surface's. So may the line-up, where the crystals hardly bond.", "The joined cell has rearranged, moving an atom of O in TeO₂ by 2.1 Å, and another search could end elsewhere.", "The crystals have begun to react or mix, and the values include that. These atoms have lost at least half of their shortest bonds to their own crystal, and are bonded to the other: 1 O of TeO₂ (from Te to Bi)."]}, "run_times": ["structure search with the learned potential PET-MAD and D3 (240 atoms): 817 s on 16 vCPUs (AMD EPYC).", "r²SCAN+rVV10 potentials and edges of a bulk crystal in our DFT code, 2 runs (12 to 24 atoms): 5 to 9 s each on 16 vCPUs (AMD EPYC).", "HSE06 band edges of a bulk crystal in our DFT code (24 atoms): 12 s on 60 vCPUs (AMD EPYC).", "HSE06 band edges of a bulk crystal in our DFT code (12 atoms): 10 s on 16 vCPUs (AMD EPYC).", "r²SCAN+rVV10 relaxation of a slab in our DFT code, 3 runs (96 to 240 atoms): 193 to 1,788 s each on 16 vCPUs (Intel Xeon).", "r²SCAN+rVV10 single point of a slab in our DFT code, 3 runs (96 to 240 atoms): 94 to 696 s each on 16 vCPUs (Intel Xeon)."]}